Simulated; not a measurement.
{"formula": "Au2F", "space_group": "C2", "property": "Bader charges", "method": {"name": "r²SCAN, with Bader's analysis of the density", "program": "our DFT code", "known_error": "In our tests on over 100 crystals, our DFT code's and VASP's mean charges of an element differed by 0.01 e in the median, and by about 0.3 e at most, in perchlorates, where our DFT code's match a calculation with all the electrons."}, "notes": ["A Bader charge is not an oxidation state: in a salt it's usually smaller, and in an alloy it also counts how the atoms share the space.", "Our own script averages the atoms' charges, and gives any maximum of the density on a bond between two like atoms of a non-metal or metalloid to those atoms.", "Electrons between the atoms, as in an electride, count as an atom's unless the density has a maximum there.", "The values leave out spin–orbit coupling."], "structure": {"cell": {"a": 5.04, "b": 2.868, "c": 6.902, "beta": 109.41}, "sites": [["Au", "4c", 0.0002, 0, 0.6881], ["F", "2a", 0, 0.0398, 0]], "relaxed_in": "r²SCAN", "starting_structure": "a guess, made by putting other elements into another crystal's structure, and relaxing or resizing it with learned potentials"}, "values": {"mean_charges_e": {"Au": 0.32, "F": -0.65}, "mean_basin_volumes_Å3": {"Au": 17.7, "F": 11.6}}, "ground_state": {"method": "r²SCAN", "program": "our DFT code", "energy_above_hull_meV_per_atom": 34, "magnetic_order": "none"}, "notes_on_the_results": {"notes": ["The remaining notes are on the crystal's structure and ground state.", "The crystal's relaxation began in space group P1 with 3 atoms in the primitive cell, and ended within 0.03 Å of the higher symmetry of space group C2."]}, "run_times": {"this_property": ["Our DFT code, r²SCAN single point with Bader charges (3 atoms, 4,784 k-points): 25 s on 16 vCPUs (AMD EPYC)."]}}